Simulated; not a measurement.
{"formula": "La12SnGe4S28", "space_group": "P1", "property": "elastic stiffness", "method": {"name": "r²SCAN, from the stresses under strains of about 1% with the atoms relaxed, at 0 K", "program": "dft", "known_error": "In our tests of r²SCAN on semiconductors and insulators without moments, the bulk modulus was typically 6% from the measured one (167 crystals), and the shear modulus 4%, mostly too high (57)."}, "notes": ["The constants are the independent ones, in Voigt's notation, with x along a and y in the plane of a and b.", "The first three moduli are a polycrystal's, as Hill's means of Reuss's and Voigt's bounds, and they give the sound speeds and the Debye temperature. The hydrostatic bulk modulus is a single crystal's, in the limit of zero pressure. The minimum conductivity is Cahill's estimate of what vibrations alone would carry in the same solid fully disordered, at high temperature, and isn't the crystal's.", "An elastically stable crystal can still have unstable vibrations.", "The values leave out spin–orbit coupling.", "The remaining notes are on the crystal's structure and ground state.", "The gap in r²SCAN is typically 20 to 30% too narrow, by our tests."], "structure": {"cell": {"a": 10.39, "b": 11.766, "c": 11.932, "alpha": 119.5, "beta": 115.82, "gamma": 90.01}, "sites": [["La", "1a", 0, 0, 0], ["La", "1a", 0.008, 0.4937, 0.0226], ["La", "1a", 0.247, 0.6051, 0.7129], ["La", "1a", 0.2639, 0.099, 0.7378], ["La", "1a", 0.3536, 0.3717, 0.2502], ["La", "1a", 0.3641, 0.8495, 0.2355], ["La", "1a", 0.4748, 0.7794, 0.5913], ["La", "1a", 0.4961, 0.3056, 0.6118], ["La", "1a", 0.7628, 0.7997, 0.1346], ["La", "1a", 0.7839, 0.3177, 0.1437], ["La", "1a", 0.8926, 0.2478, 0.4988], ["La", "1a", 0.9014, 0.7273, 0.4876], ["Sn", "1a", 0.1304, 0.0617, 0.3689], ["Ge", "1a", 0.461, 0.4621, 0.0342], ["Ge", "1a", 0.4643, 0.9663, 0.0372], ["Ge", "1a", 0.7893, 0.0478, 0.696], ["Ge", "1a", 0.8018, 0.5544, 0.7063], ["S", "1a", 0.0129, 0.0092, 0.7671], ["S", "1a", 0.0264, 0.5206, 0.792], ["S", "1a", 0.0362, 0.2956, 0.1024], ["S", "1a", 0.0428, 0.8266, 0.1298], ["S", "1a", 0.2125, 0.2973, 0.6109], ["S", "1a", 0.2205, 0.8123, 0.6296], ["S", "1a", 0.2363, 0.3467, 0.9524], ["S", "1a", 0.2391, 0.8533, 0.9581], ["S", "1a", 0.2887, 0.1362, 0.2869], ["S", "1a", 0.2976, 0.6352, 0.2755], ["S", "1a", 0.3698, 0.0207, 0.5212], ["S", "1a", 0.3922, 0.5184, 0.5429], ["S", "1a", 0.4553, 0.6423, 0.0223], ["S", "1a", 0.4702, 0.1573, 0.049], ["S", "1a", 0.5416, 0.3155, 0.8894], ["S", "1a", 0.545, 0.8206, 0.8936], ["S", "1a", 0.605, 0.5009, 0.2585], ["S", "1a", 0.6089, 0.0032, 0.2625], ["S", "1a", 0.6498, 0.3673, 0.4816], ["S", "1a", 0.6494, 0.8598, 0.4727], ["S", "1a", 0.7054, 0.0434, 0.8375], ["S", "1a", 0.7301, 0.5544, 0.8574], ["S", "1a", 0.7947, 0.2366, 0.7024], ["S", "1a", 0.7958, 0.7363, 0.7005], ["S", "1a", 0.8672, 0.5966, 0.1986], ["S", "1a", 0.8877, 0.0976, 0.2103], ["S", "1a", 0.9558, 0.476, 0.4604], ["S", "1a", 0.9787, 0.9885, 0.4561]], "relaxed_in": "r²SCAN", "starting_structure": "a guess, made by putting other elements into another crystal's structure, and relaxing or resizing it with learned potentials"}, "values": {"bulk_modulus_GPa": 61.7, "shear_modulus_GPa": 30.0, "young_modulus_GPa": 77.5, "poisson_ratio": 0.29, "elastically_stable": true, "elastic_constants_GPa": {"C11": 97.9, "C12": 46.2, "C13": 40.6, "C22": 93.9, "C23": 46.5, "C33": 97.4, "C44": 36.0, "C55": 28.6, "C66": 35.6, "C14": 1.9, "C15": 0.2, "C16": -1.2, "C24": -0.5, "C25": 0.1, "C26": 0.1, "C34": -2.0, "C35": 0.0, "C36": 1.5, "C45": 1.3, "C46": 0.0, "C56": 1.8}, "density_g_per_cm3": 4.49, "hydrostatic_bulk_modulus_GPa": 61.7, "bulk_modulus_bounds_GPa": [61.7, 61.7], "shear_modulus_bounds_GPa": [29.6, 30.4], "universal_anisotropy_index": 0.15, "bulk_over_shear_modulus": 2.06, "young_moduli_along_x_y_z_GPa": [70.7, 62.8, 70.0], "linear_compressibilities_along_x_y_z_per_TPa": [5.46, 5.25, 5.49], "longitudinal_sound_speed_km_per_s": 4.76, "transverse_sound_speed_km_per_s": 2.58, "mean_sound_speed_km_per_s": 2.88, "debye_temperature_K": 296, "minimum_lattice_thermal_conductivity_W_per_m_K": 0.66}, "ground_state": {"method": "r²SCAN", "program": "dft", "energy_above_hull_meV_per_atom": 0, "magnetic_order": "none"}, "run_times": {"this_property": ["r²SCAN relaxation in a fixed cell for the elastic constants, 13 runs (45 atoms, 3×3×3 k-mesh): from 77 s to 4.8 min (both of those: 5 steps) on 16 vCPUs, summing to 36 min."]}}